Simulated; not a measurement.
{"material": "Fm-3m Ir(100) on I4/mmm Ba₂PbO₄(001)", "family": "metals on semiconductors and insulators", "design": {"substrate": "Ba2PbO4", "film": "Ir", "fit": 1}, "method": "One abrupt interface between two stoichiometric slabs in vacuum, at 0 K, with the film strained to the substrate. Each crystal was relaxed beforehand in r²SCAN+rVV10 in VASP. The learned potential PET-MAD ranked its faces and endings, and with D3 chose the arrangement, and but for a ferromagnet set the film's thinning and inner displacements and each slab's far face, which DFT holds as they are. r²SCAN+rVV10 in our DFT code (PAW, 480 eV, dipole correction) relaxed up to 6 Å on each side of the interface, and the same atoms of each slab alone, for up to three pairs of endings. The values are those of the pair with the highest work of separation less what its two cuts cost in the potential. Band edges are those of the unstrained bulk crystals in HSE06, plus any spin–orbit shift from r²SCAN in VASP, lined up by the atoms' potentials in each slab's middle, and followed to the interface along any field there.", "check_against_measurements": {"summary": "The barriers were compared with published measurements on 249 pairs, whatever face was measured and with a pair's two barriers related by its measured gap, and were 0.45 eV off for electrons and 0.53 for holes (root mean square), with the largest misses on wide gaps. Their differences between two substrates under one metal beat predicting none, though for electrons only narrowly without the gaps of over 5 eV, but those between two metals on one substrate didn't: they were 0.44 eV off against 0.38, though 70% of those measured at 0.2 eV or more had the right sign. The works were compared with those of 62 pairs, mostly from liquid drops on ceramics or glass and then raised by 28% (the median by which the solid metals' calculated surface energies exceed their liquids' measured surface tensions), and were 0.76 J/m² too high on average, most of all on nitrides, SiC and diamond, and their differences were worse than predicting none (1.04 against 0.54 J/m²). The dipole is unchecked. Where two metals' barriers were calculated to differ by 0.65 eV or more, the measured difference was typically a third of that, so a ranking of metals is the calculation's, and may not hold in real contacts. The 25 electron barriers that were calculated at 0.6 eV or less, with 1.5 eV or more for holes, were 0.5 eV too low on average. About a fifth of the library was added after this comparison: most of its magnets, ordered alloys and semimetals, every crystal of over 24 atoms, and those with Pr, Nd or a noble gas. Eleven electron barriers with those metals, seven of them Cr's, were then 0.77 eV off, or 0.43 without Cr on BN, which was 2.2 eV too low. Three more were stopped unfinished.", "properties": {"electron barrier": {"bar": "missed, with an error in a change of substrate of 0.63 eV, against a bar of 0.40 and 1.31 for predicting no change", "least_change_taken_as_resolved": "0.65 eV"}, "hole barrier": {"bar": "missed, with an error in a change of substrate of 0.80 eV, against a bar of 0.40 and 1.71 for predicting no change", "least_change_taken_as_resolved": "0.8 eV"}}, "failed": {"a barrier's change between two metals on one substrate": "an error of 0.44 eV, against a bar of 0.40 and 0.38 for predicting no change", "work of separation": "an error in a change of 1.04 J/m², against a bar of 0.45 and 0.54 for predicting no change"}}, "warnings": ["Nothing tests whether the two crystals would react, or whether this interface could be grown. Other faces, endings or oxygen contents can give very different values."], "caution": "Some of these results are doubtful; see the notes after them.", "substrate": {"formula": "Ba2PbO4", "space_group": "I4/mmm", "lattice_lengths_A": [4.31, 4.31, 13.245], "face": "(001)", "cells_in_the_ending": 1, "outer_planes_before_relaxing": "BaO, PbO₂ at 2.2 Å", "hse06_gap_eV": 2.41, "spin_orbit_coupling_included": true, "bare_ionisation_energy_eV": 4.82, "bare_electron_affinity_eV": 2.41}, "film": {"formula": "Ir", "space_group": "Fm-3m", "lattice_lengths_A": [3.833, 3.833, 3.833], "face": "(100)", "cells_in_the_ending": 1, "outer_planes_before_relaxing": "Ir, Ir at 1.9 Å", "bare_work_function_eV": 5.73}, "fit": "5 cells of Ir(100) on 2 of Ba₂PbO₄(001), with [031] along [1-10], in 37.2 Å² and 77 atoms; the film is strained by +0.6% and +0.6% in the plane and −0.4% along its normal", "values": {"electron_barrier_eV": -0.22, "hole_barrier_eV": 2.63, "work_of_separation_J_per_m2": 1.72, "shortest_distance_across_A": 2.04, "interface_dipole_eV": 3.53}, "standard_errors": {"electron_barrier_eV": 0.22, "hole_barrier_eV": 0.22}, "definitions": {"electron_barrier_eV": "The substrate's conduction edge less the Fermi level.", "hole_barrier_eV": "The Fermi level less the substrate's valence edge.", "work_of_separation_J_per_m2": "The energy to part the interface into two relaxed slabs, with the film still strained.", "shortest_distance_across_A": "The shortest distance between an atom of the substrate and one of the film.", "interface_dipole_eV": "How far joining raises the film's levels against the substrate's, from where a common vacuum level puts them.", "standard_errors": "Rough allowances for tied endings, a field in a slab or charge in r²SCAN's bands. They aren't statistical, and leave out the method's own error."}, "search": ["the learned potential PET-MAD, with D3's dispersion, relaxed 32 placings, and has a work of separation of 1.71 J/m² for this one", "Ba₂PbO₄ ends, before relaxing and in one cell of its face, in BaO, PbO₂ at 2.2 Å"], "other_endings": [], "bonding": "shortest distance across 2.04 Å (Ir–O, the film's atom first); contacts within 1.17 times their covalent radii and 0.7 Å of both atoms' shortest: Ir–O 10.8 per nm² at 2.04–2.06 Å, Ir–Ba 2.7 per nm² at 3.17 Å", "structure": {"cell_A": [[4.31, 4.31, 0.0], [-4.31, 4.31, 0.0], [0.0, 0.0, 44.8]], "symbols": "O Ba Pb O O Ba O O Ba Pb O O Ba O O Ba Pb O O Ba O O Ba Pb O O Ba O O Ba Pb O O Ba O O Ba Pb O O Ba O Ir Ir Ir Ir Ir Ir Ir Ir Ir Ir Ir Ir Ir Ir Ir Ir Ir Ir Ir Ir Ir Ir Ir Ir Ir Ir Ir Ir Ir Ir Ir Ir Ir Ir Ir", "substrate_atoms": 42, "positions_from_the_learned_potential_A": [[4.3, 4.31, 6.55], [-2.16, 6.46, 6.77], [4.31, 4.31, 8.68], [2.15, 4.31, 8.67], [-0.01, 6.47, 8.67], [2.15, 2.15, 10.6], [-0.0, 0.01, 10.84], [2.16, 2.16, 13.14], [4.31, 4.31, 13.38], [2.16, 2.16, 15.3], [-0.0, 6.47, 15.3], [2.16, 4.31, 15.3], [0.0, 0.0, 17.21], [2.16, 2.16, 17.46], [0.01, 8.38, 19.75], [-2.09, 6.46, 19.95], [0.0, 8.6, 21.9], [-2.15, 4.32, 22.15], [-0.0, 2.15, 22.14], [-2.15, 6.46, 23.96], [3.1, 4.29, 25.4], [-0.01, 4.31, 6.55], [2.15, 6.46, 6.77], [-0.0, 4.31, 8.68], [-2.16, 4.31, 8.67], [-0.01, 2.16, 8.67], [2.15, 6.46, 10.6], [-0.0, 4.32, 10.84], [-2.16, 2.16, 13.14], [-0.0, 4.31, 13.38], [2.16, 6.47, 15.3], [-0.0, 2.16, 15.3], [-2.16, 4.31, 15.3], [0.0, 4.31, 17.21], [2.16, 6.47, 17.46], [-0.01, 4.55, 19.75], [2.1, 6.46, 19.97], [0.0, 4.33, 21.89], [2.16, 4.29, 22.1], [0.03, 6.46, 22.46], [-2.1, 2.17, 24.01], [-1.15, 4.33, 25.37], [-0.71, 1.26, 38.25], [0.15, 8.16, 36.44], [-0.71, 1.27, 34.52], [0.15, 8.16, 32.59], [-0.71, 1.26, 30.68], [0.19, 8.19, 28.79], [-0.69, 1.27, 26.87], [-2.43, 4.71, 38.25], [-1.57, 2.99, 36.44], [-2.43, 4.71, 34.52], [-1.57, 2.99, 32.59], [-2.43, 4.71, 30.69], [-1.53, 2.95, 28.76], [-2.46, 4.71, 26.88], [2.74, 2.99, 38.25], [-0.71, 5.57, 36.44], [2.74, 2.99, 34.52], [-0.71, 5.58, 32.59], [2.74, 2.99, 30.69], [-0.75, 5.6, 28.77], [2.74, 3.0, 26.93], [1.02, 6.44, 38.25], [1.88, 4.71, 36.44], [1.01, 6.44, 34.52], [1.88, 4.72, 32.59], [1.02, 6.44, 30.64], [1.83, 4.69, 28.77], [1.0, 6.45, 27.01], [0.16, 3.85, 38.25], [1.02, 2.13, 36.44], [0.15, 3.85, 34.52], [1.01, 2.13, 32.59], [0.15, 3.85, 30.69], [1.01, 2.13, 28.69], [0.16, 3.84, 26.83]], "relaxed_positions_A": [[4.3, 4.31, 6.55], [-2.16, 6.46, 6.77], [4.31, 4.31, 8.68], [2.15, 4.31, 8.67], [-0.01, 6.47, 8.67], [2.15, 2.15, 10.6], [-0.0, 0.01, 10.84], [2.16, 2.16, 13.14], [4.31, 4.31, 13.38], [2.16, 2.16, 15.3], [0.0, 6.47, 15.3], [2.16, 4.31, 15.3], [0.0, 0.0, 17.21], [2.16, 2.16, 17.46], [0.0, 8.41, 19.75], [-2.1, 6.46, 20.0], [-0.01, 8.61, 21.9], [-2.17, 4.32, 22.09], [-0.01, 2.15, 22.08], [-2.16, 6.46, 23.96], [3.15, 4.3, 25.35], [-0.01, 4.31, 6.55], [2.15, 6.46, 6.77], [-0.0, 4.31, 8.68], [-2.16, 4.31, 8.67], [-0.01, 2.16, 8.67], [2.15, 6.46, 10.6], [-0.0, 4.32, 10.84], [-2.16, 2.16, 13.14], [0.0, 4.31, 13.38], [2.16, 6.47, 15.3], [0.0, 2.16, 15.3], [-2.16, 4.31, 15.3], [0.0, 4.31, 17.21], [2.16, 6.47, 17.46], [-0.03, 4.52, 19.75], [2.08, 6.47, 20.01], [-0.01, 4.33, 21.91], [2.15, 4.3, 22.06], [0.01, 6.47, 22.35], [-2.13, 2.17, 24.04], [-1.15, 4.31, 25.32], [-0.69, 1.26, 38.21], [0.17, 8.16, 36.4], [-0.7, 1.26, 34.48], [0.17, 8.16, 32.55], [-0.7, 1.27, 30.65], [0.21, 8.19, 28.75], [-0.67, 1.28, 26.85], [-2.42, 4.71, 38.21], [-1.56, 2.99, 36.4], [-2.42, 4.71, 34.48], [-1.56, 2.99, 32.55], [-2.42, 4.71, 30.65], [-1.53, 2.95, 28.73], [-2.45, 4.71, 26.85], [2.76, 2.98, 38.21], [-0.69, 5.57, 36.4], [2.75, 2.99, 34.48], [-0.7, 5.58, 32.55], [2.75, 2.98, 30.66], [-0.72, 5.6, 28.74], [2.76, 2.98, 26.89], [1.03, 6.43, 38.21], [1.89, 4.71, 36.4], [1.03, 6.44, 34.48], [1.89, 4.71, 32.55], [1.03, 6.44, 30.63], [1.84, 4.7, 28.73], [1.01, 6.44, 26.99], [0.17, 3.85, 38.21], [1.03, 2.12, 36.4], [0.17, 3.85, 34.48], [1.03, 2.13, 32.55], [0.17, 3.85, 30.65], [1.02, 2.13, 28.67], [0.18, 3.84, 26.8]], "largest_force_eV_per_A": 0.033}, "notes_on_the_results": {"known_limit": "The crystals have begun to react or mix, which the values include, where atoms have lost at least half of their shortest bonds to their own crystal and are bonded to the other: 2 O of Ba₂PbO₄ (from Pb to Ir). Against measurements of liquid metals on crystals with a gap, this method's works of separation did worse than predicting no change. They are those of ideal, clean faces, and can be many times the measured ones, above all on diamond, SiC and nitrides. Our DFT code often warns that a k-mesh, which is shifted off Γ, lacks the crystal's symmetry. For 107 bulk crystals with that warning, the HSE06 gaps were within 0.1 eV of VASP's. Its effect on the slabs is untested.", "warnings": ["The Fermi level has reached r²SCAN's own conduction band, whose carriers hold it back, so the barriers are less sure. The edges are read just behind the relaxed atoms.", "A negative barrier's size isn't reliable, since the edges were corrected after the charge had settled, and the k-mesh misses the band's extremum. It means that there is little or no barrier, and that the other is about the gap.", "The interface has rearranged, moving an atom of O in Ba₂PbO₄ by 1.7 Å. The work includes that, and another search could end elsewhere."]}, "run_times": ["structure search with the learned potential PET-MAD and D3 (77 atoms): 171 s on 16 vCPUs (AMD EPYC).", "r²SCAN+rVV10 potentials and edges of a bulk crystal in our DFT code (7 atoms): 9 s on 16 vCPUs (Intel Xeon).", "HSE06 band edges of a bulk crystal in our DFT code (7 atoms): 12 s on 16 vCPUs (Intel Xeon).", "r²SCAN+rVV10 relaxation of a slab in our DFT code, 3 runs (35 to 77 atoms): 24 to 206 s each on 16 vCPUs (AMD EPYC, Intel Xeon).", "r²SCAN+rVV10 single point of a slab in our DFT code, 3 runs (35 to 77 atoms): 29 to 178 s each on 16 vCPUs (AMD EPYC)."]}